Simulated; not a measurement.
{"material": "R-3c Al₂O₃(01-12) on P2₁2₁2₁ GeF₂(101)", "family": "junctions of semiconductors and insulators", "design": {"substrate": "GeF2", "film": "Al2O3", "fit": 1}, "method": "One abrupt interface between two stoichiometric slabs in vacuum, at 0 K, with the film strained to the substrate. Each crystal was relaxed beforehand in r²SCAN+rVV10 in VASP. The learned potential PET-MAD ranked its faces and endings, and with D3 chose the arrangement, and but for a ferromagnet set the film's thinning and inner displacements and each slab's far face, which DFT holds as they are. r²SCAN+rVV10 in our DFT code (PAW, 480 eV, dipole correction) relaxed up to 6 Å on each side of the interface, and the same atoms of each slab alone, for up to three pairs of endings. The values are those of the pair with the highest work of separation less what its two cuts cost in the potential. Band edges are those of the unstrained bulk crystals in HSE06, plus any spin–orbit shift from r²SCAN in VASP, lined up by the atoms' potentials in each slab's middle, and followed to the interface along any field there.", "check_against_measurements": {"summary": "The valence offsets were compared with published measurements on 103 pairs, whatever face was measured, and the conduction offsets on 40, many of them derived from measured gaps. They were 0.91 and 0.93 eV off (root mean square). Half of the valence offsets were within 0.38 eV, but 19 missed by over 1 eV, and the worst by 3.9 eV. Sorted afterwards, those with a face that is said to be made neutral by a partly filled plane, or with a warning of a field, did no better than predicting no change, and those with a gap of over 6 eV were about 1.2 eV off. The work and the dipole are unchecked. About a fifth of the library was added after this comparison: most of its magnets, ordered alloys and semimetals, every crystal of over 24 atoms, and those with Pr, Nd or a noble gas.", "properties": {"valence offset": {"bar": "missed, with a mean error in a change of 0.92 eV, against a bar of 0.35 and 1.76 for predicting no change", "least_change_taken_as_resolved": "0.95 eV"}, "conduction offset": {"bar": "missed, with a mean error in a change of 0.70 eV, against a bar of 0.35 and 1.42 for predicting no change", "least_change_taken_as_resolved": "0.95 eV"}}}, "warnings": ["Nothing tests whether the two crystals would react, or whether this interface could be grown. Other faces, endings or oxygen contents can give very different values."], "caution": "Some of these results are doubtful; see the notes after them.", "substrate": {"formula": "GeF2", "space_group": "P2_12_12_1", "lattice_lengths_A": [4.41, 5.09, 7.952], "face": "(101)", "cells_in_the_ending": 1, "outer_planes_before_relaxing": "GeF, F at 0.5 Å, GeF at 1.0 Å, F₂ at 1.5 Å", "hse06_gap_eV": 5.14, "spin_orbit_coupling_included": true, "bare_ionisation_energy_eV": 7.22, "bare_electron_affinity_eV": 2.08}, "film": {"formula": "Al2O3", "space_group": "R-3c", "lattice_lengths_A": [4.749, 4.749, 12.952], "face": "(01-12)", "cells_in_the_ending": 1, "outer_planes_before_relaxing": "O₂, Al₂ at 0.4 Å, O₂ at 1.1 Å, Al₂ at 1.8 Å", "hse06_gap_eV": 8.2, "spin_orbit_coupling_included": false, "bare_ionisation_energy_eV": 8.2, "bare_electron_affinity_eV": 0.0}, "fit": "2 cells of Al₂O₃(01-12) on 1 of GeF₂(101), with [01-1-1] along [010], in 46.3 Å² and 160 atoms; the film is strained by −0.5% and −4.3% in the plane and +2.3% along its normal", "values": {"valence_offset_eV": -0.46, "conduction_offset_eV": 2.6, "work_of_separation_J_per_m2": 1.49, "shortest_distance_across_A": 1.76, "interface_dipole_eV": 0.52, "alignment": "straddling (type I), with the lower conduction edge in GeF₂ and the higher valence edge in GeF₂"}, "standard_errors": {}, "definitions": {"valence_offset_eV": "The film's valence edge less the substrate's.", "conduction_offset_eV": "The film's conduction edge less the substrate's.", "work_of_separation_J_per_m2": "The energy to part the interface into two relaxed slabs, with the film still strained.", "shortest_distance_across_A": "The shortest distance between an atom of the substrate and one of the film.", "interface_dipole_eV": "How far joining raises the film's levels against the substrate's, from where a common vacuum level puts them."}, "search": ["the learned potential PET-MAD, with D3's dispersion, relaxed 32 placings, and has a work of separation of 1.52 J/m² for this one", "GeF₂ ends, before relaxing and in one cell of its face, in GeF, F at 0.5 Å, GeF at 1.0 Å, F₂ at 1.5 Å", "Al₂O₃ ends, before relaxing and in one cell of its face, in O₂, Al₂ at 0.4 Å, O₂ at 1.1 Å, Al₂ at 1.8 Å"], "other_endings": [], "bonding": "shortest distance across 1.76 Å (Al–F, the film's atom first); contacts within 1.17 times their covalent radii and 0.7 Å of both atoms' shortest: Al–F 8.6 per nm² at 1.76–1.95 Å, O–Ge 4.3 per nm² at 1.85–1.86 Å", "structure": {"cell_A": [[5.09, 0.0, 0.0], [0.0, 9.093, 0.0], [0.0, 0.0, 50.4]], "symbols": "Ge F F Ge F F F F Ge F F Ge Ge F F Ge F F F F Ge F F Ge Ge F F Ge F F F F Ge F F Ge Ge F F Ge F F F F Ge F F Ge Ge F F Ge F F F F Ge F F Ge O O Al Al O O Al Al O O O O Al Al O O Al Al O O O O Al Al O O Al Al O O O O Al Al O O Al Al O O O O Al Al O O Al Al O O O O Al Al O O Al Al O O O O Al Al O O Al Al O O O O Al Al O O Al Al O O O O Al Al O O Al Al O O O O Al Al O O Al Al O O", "substrate_atoms": 60, "positions_from_the_learned_potential_A": [[0.01, 3.52, 6.7], [4.62, 0.71, 6.96], [0.48, 5.23, 7.11], [2.62, 6.54, 7.58], [1.38, 7.96, 7.61], [1.41, 2.87, 7.8], [3.95, 3.51, 8.3], [3.94, 7.74, 8.51], [0.08, 0.15, 8.55], [2.95, 1.25, 9.26], [2.13, 6.02, 9.26], [2.57, 2.97, 9.58], [0.0, 5.76, 10.69], [4.62, 2.81, 10.93], [0.43, 7.47, 11.17], [2.53, 8.63, 11.65], [1.37, 1.02, 11.73], [1.2, 5.09, 12.01], [3.74, 5.88, 12.29], [3.9, 0.85, 12.56], [5.05, 2.35, 12.65], [3.02, 3.44, 13.08], [2.07, 8.16, 13.39], [2.58, 5.17, 13.61], [0.04, 7.94, 14.54], [4.62, 4.95, 14.76], [0.47, 0.58, 15.07], [2.51, 1.67, 15.5], [1.35, 3.17, 15.6], [1.2, 7.23, 15.87], [3.74, 8.02, 16.14], [3.9, 2.99, 16.41], [5.05, 4.49, 16.51], [3.02, 5.58, 16.94], [2.07, 1.2, 17.25], [2.58, 7.3, 17.47], [0.04, 0.99, 18.4], [4.62, 7.09, 18.62], [0.47, 2.71, 18.93], [2.51, 3.8, 19.36], [1.35, 5.31, 19.45], [1.2, 0.28, 19.72], [3.75, 1.02, 20.17], [3.9, 5.1, 20.29], [5.05, 6.6, 20.37], [2.92, 7.7, 20.85], [1.96, 3.35, 21.1], [2.49, 0.3, 21.35], [0.38, 3.31, 22.45], [4.4, 8.55, 23.15], [0.67, 5.04, 22.8], [3.51, 7.23, 24.11], [2.31, 8.62, 24.64], [1.63, 2.73, 23.61], [5.03, 3.05, 25.99], [4.99, 7.7, 25.74], [0.65, 0.62, 25.27], [2.62, 2.01, 26.02], [2.61, 6.39, 25.97], [3.21, 3.85, 25.49], [3.11, 4.29, 43.7], [0.57, 5.14, 43.7], [4.01, 5.73, 43.28], [1.47, 3.7, 43.28], [5.06, 2.71, 42.71], [2.52, 2.17, 42.71], [3.61, 3.55, 41.92], [1.07, 1.33, 41.92], [4.39, 5.15, 41.5], [1.84, 4.28, 41.5], [0.99, 2.01, 40.19], [3.53, 2.87, 40.19], [1.79, 3.59, 39.82], [4.33, 5.84, 39.82], [2.88, 4.99, 39.07], [0.33, 4.44, 39.08], [1.42, 1.29, 38.33], [3.96, 3.59, 38.33], [2.21, 2.88, 37.98], [4.76, 2.01, 37.98], [3.89, 4.28, 36.62], [1.34, 5.15, 36.62], [4.68, 5.86, 36.27], [2.14, 3.57, 36.27], [0.68, 2.71, 35.52], [3.22, 2.17, 35.52], [4.31, 3.57, 34.78], [1.77, 1.31, 34.78], [0.02, 5.15, 34.43], [2.57, 4.28, 34.43], [1.69, 2.0, 33.07], [4.24, 2.88, 33.06], [2.49, 3.59, 32.72], [5.03, 5.84, 32.72], [3.57, 4.99, 31.98], [1.03, 4.44, 31.99], [2.12, 1.28, 31.24], [4.66, 3.6, 31.24], [2.92, 2.86, 30.89], [0.37, 2.02, 30.9], [4.58, 4.27, 29.53], [2.06, 5.14, 29.54], [0.29, 5.86, 29.12], [2.83, 3.56, 29.18], [1.4, 2.66, 28.39], [3.96, 2.18, 28.4], [5.06, 3.61, 27.73], [2.5, 1.26, 27.7], [0.74, 5.13, 27.42], [3.28, 4.27, 27.3], [3.11, 8.84, 43.7], [0.57, 0.59, 43.7], [4.01, 1.19, 43.28], [1.47, 8.24, 43.28], [5.06, 7.25, 42.71], [2.52, 6.72, 42.71], [3.61, 8.1, 41.92], [1.07, 5.88, 41.92], [4.39, 0.6, 41.5], [1.84, 8.83, 41.5], [0.99, 6.56, 40.19], [3.53, 7.42, 40.19], [1.79, 8.13, 39.82], [4.33, 1.3, 39.82], [2.88, 0.44, 39.07], [0.33, 8.99, 39.08], [1.42, 5.84, 38.33], [3.96, 8.13, 38.33], [2.21, 7.42, 37.98], [4.76, 6.55, 37.98], [3.89, 8.82, 36.62], [1.34, 0.61, 36.62], [4.68, 1.32, 36.27], [2.14, 8.11, 36.27], [0.68, 7.26, 35.52], [3.22, 6.72, 35.52], [4.31, 8.11, 34.78], [1.77, 5.86, 34.78], [0.02, 0.6, 34.43], [2.57, 8.83, 34.43], [1.69, 6.55, 33.07], [4.24, 7.42, 33.06], [2.49, 8.14, 32.72], [5.03, 1.29, 32.72], [3.58, 0.44, 31.98], [1.03, 8.99, 31.99], [2.12, 5.85, 31.22], [4.66, 8.12, 31.22], [2.91, 7.43, 30.87], [0.37, 6.54, 30.87], [4.61, 8.83, 29.54], [2.02, 0.6, 29.52], [0.28, 1.32, 29.22], [2.84, 8.12, 29.11], [1.35, 7.28, 28.37], [3.91, 6.69, 28.38], [4.94, 8.09, 27.61], [2.38, 5.88, 27.63], [0.82, 0.52, 27.14], [3.33, 8.85, 27.42]], "relaxed_positions_A": [[0.01, 3.52, 6.7], [4.62, 0.71, 6.96], [0.48, 5.23, 7.11], [2.62, 6.54, 7.58], [1.38, 7.96, 7.61], [1.41, 2.87, 7.8], [3.95, 3.51, 8.3], [3.94, 7.74, 8.51], [0.08, 0.15, 8.55], [2.95, 1.25, 9.26], [2.13, 6.02, 9.26], [2.57, 2.97, 9.58], [0.0, 5.76, 10.69], [4.62, 2.81, 10.93], [0.43, 7.47, 11.17], [2.53, 8.63, 11.65], [1.37, 1.02, 11.73], [1.2, 5.09, 12.01], [3.74, 5.88, 12.29], [3.9, 0.85, 12.56], [5.05, 2.35, 12.65], [3.02, 3.44, 13.08], [2.07, 8.16, 13.39], [2.58, 5.17, 13.61], [0.04, 7.94, 14.54], [4.62, 4.95, 14.76], [0.47, 0.58, 15.07], [2.51, 1.67, 15.5], [1.35, 3.17, 15.6], [1.2, 7.23, 15.87], [3.74, 8.02, 16.14], [3.9, 2.99, 16.41], [5.05, 4.49, 16.51], [3.02, 5.58, 16.94], [2.07, 1.2, 17.25], [2.58, 7.3, 17.47], [0.04, 0.99, 18.4], [4.62, 7.09, 18.62], [0.47, 2.71, 18.93], [2.51, 3.8, 19.36], [1.35, 5.31, 19.45], [1.2, 0.28, 19.72], [3.79, 1.01, 20.12], [3.88, 5.1, 20.26], [5.03, 6.61, 20.39], [2.94, 7.66, 20.76], [1.99, 3.33, 21.09], [2.58, 0.26, 21.35], [0.31, 3.28, 22.32], [4.33, 8.55, 22.99], [0.57, 5.02, 22.65], [3.51, 7.22, 24.08], [2.29, 8.6, 24.57], [1.51, 2.74, 23.55], [5.0, 3.02, 25.89], [4.94, 7.68, 25.61], [0.63, 0.63, 25.18], [2.59, 1.99, 25.9], [2.56, 6.4, 25.86], [3.21, 3.83, 25.38], [3.09, 4.28, 43.6], [0.55, 5.12, 43.6], [3.99, 5.72, 43.18], [1.45, 3.68, 43.18], [5.04, 2.69, 42.61], [2.5, 2.16, 42.61], [3.59, 3.54, 41.83], [1.05, 1.32, 41.83], [4.37, 5.13, 41.41], [1.83, 4.27, 41.41], [0.97, 2.0, 40.09], [3.51, 2.86, 40.09], [1.77, 3.57, 39.72], [4.31, 5.83, 39.72], [2.86, 4.97, 38.98], [0.31, 4.43, 38.98], [1.4, 1.28, 38.24], [3.94, 3.57, 38.24], [2.19, 2.86, 37.89], [4.74, 1.99, 37.89], [3.87, 4.26, 36.52], [1.32, 5.14, 36.52], [4.66, 5.85, 36.17], [2.12, 3.55, 36.17], [0.66, 2.7, 35.43], [3.2, 2.15, 35.43], [4.29, 3.55, 34.68], [1.75, 1.3, 34.68], [0.0, 5.14, 34.34], [2.55, 4.26, 34.34], [1.67, 1.99, 32.97], [4.22, 2.86, 32.97], [2.47, 3.57, 32.62], [5.01, 5.83, 32.62], [3.55, 4.97, 31.88], [1.01, 4.43, 31.88], [2.1, 1.27, 31.14], [4.64, 3.59, 31.14], [2.9, 2.85, 30.78], [0.36, 2.01, 30.8], [4.56, 4.25, 29.43], [2.04, 5.13, 29.43], [0.27, 5.84, 29.02], [2.81, 3.54, 29.08], [1.38, 2.64, 28.28], [3.95, 2.17, 28.29], [5.04, 3.6, 27.63], [2.48, 1.24, 27.6], [0.72, 5.12, 27.31], [3.26, 4.27, 27.18], [3.09, 8.82, 43.6], [0.55, 0.58, 43.6], [3.99, 1.17, 43.18], [1.45, 8.23, 43.18], [5.04, 7.24, 42.61], [2.5, 6.71, 42.61], [3.59, 8.08, 41.83], [1.05, 5.86, 41.83], [4.37, 0.58, 41.41], [1.83, 8.82, 41.41], [0.97, 6.54, 40.09], [3.51, 7.4, 40.09], [1.77, 8.12, 39.72], [4.31, 1.28, 39.72], [2.86, 0.43, 38.98], [0.31, 8.97, 38.98], [1.4, 5.83, 38.24], [3.94, 8.12, 38.24], [2.19, 7.41, 37.89], [4.74, 6.54, 37.89], [3.87, 8.81, 36.52], [1.32, 0.59, 36.52], [4.66, 1.3, 36.17], [2.12, 8.1, 36.17], [0.66, 7.25, 35.43], [3.2, 6.7, 35.43], [4.29, 8.1, 34.68], [1.75, 5.85, 34.68], [0.0, 0.59, 34.34], [2.55, 8.81, 34.34], [1.67, 6.54, 32.97], [4.22, 7.41, 32.97], [2.47, 8.12, 32.62], [5.01, 1.28, 32.62], [3.56, 0.42, 31.88], [1.01, 8.97, 31.88], [2.1, 5.83, 31.12], [4.65, 8.11, 31.12], [2.9, 7.42, 30.76], [0.35, 6.53, 30.76], [4.59, 8.82, 29.43], [2.0, 0.59, 29.41], [0.26, 1.31, 29.13], [2.82, 8.11, 29.01], [1.33, 7.27, 28.26], [3.89, 6.68, 28.27], [4.91, 8.08, 27.52], [2.36, 5.86, 27.52], [0.81, 0.49, 27.02], [3.31, 8.84, 27.32]], "largest_force_eV_per_A": 0.146}, "notes_on_the_results": {"known_limit": "The crystals have begun to react or mix, which the values include, where atoms have lost at least half of their shortest bonds to their own crystal and are bonded to the other: 1 F of GeF₂ (from Ge to Al). Our DFT code often warns that a k-mesh, which is shifted off Γ, lacks the crystal's symmetry. For 107 bulk crystals with that warning, the HSE06 gaps were within 0.1 eV of VASP's. Its effect on the slabs is untested.", "warnings": ["The interface has rearranged, moving an atom of F in GeF₂ by 2.4 Å. The work includes that, and another search could end elsewhere."]}, "run_times": ["structure search with the learned potential PET-MAD and D3 (160 atoms): 546 s on 16 vCPUs (AMD EPYC).", "r²SCAN+rVV10 potentials and edges of a bulk crystal in our DFT code, 2 runs (10 to 12 atoms): 6 to 8 s each on 16 vCPUs (AMD EPYC).", "HSE06 band edges of a bulk crystal in our DFT code, 2 runs (10 to 12 atoms): 11 to 20 s each on 16 vCPUs (AMD EPYC, Intel Xeon).", "r²SCAN+rVV10 relaxation of a slab in our DFT code, 3 runs (60 to 160 atoms): 43 to 633 s each on 16 vCPUs (AMD EPYC, Intel Xeon).", "r²SCAN+rVV10 single point of a slab in our DFT code, 3 runs (60 to 160 atoms): 31 to 297 s each on 16 vCPUs (AMD EPYC, Intel Xeon)."]}